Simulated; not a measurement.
{"formula": "Sr6Ga5", "space_group": "Immm", "property": "Bader charges", "method": {"name": "r²SCAN, with Bader's analysis of the density", "program": "our DFT code", "known_error": "In our tests on over 100 crystals, our DFT code's and VASP's mean charges of an element differed by 0.01 e in the median, and by about 0.3 e at most, in perchlorates, where our DFT code's match a calculation with all the electrons."}, "notes": ["Sites are numbered by element in the order of the structure's list, and are given only where an element's atoms differ by 0.05 e or more.", "A Bader charge is not an oxidation state: in a salt it's usually smaller, and in an alloy it also counts how the atoms share the space.", "Our own script averages the atoms' charges, and gives any maximum of the density on a bond between two like atoms of a non-metal or metalloid to those atoms.", "Electrons between the atoms, as in an electride, count as an atom's unless the density has a maximum there."], "caution": "The crystal's structure or ground state is in some doubt; see the notes after the results.", "values": {"mean_charges_e": {"Sr": 1.25, "Ga": -1.5}, "charges_of_unlike_sites_e": {"Ga1": -1.82, "Ga2": -1.22, "Ga3": -1.61}, "mean_basin_volumes_Å3": {"Sr": 23.1, "Ga": 42.8}}, "structure": {"cell": {"a": 5.476, "b": 7.821, "c": 16.458}, "sites": [["Sr", "4g", 0, 0.2462, 0], ["Sr", "8l", 0, 0.2505, 0.3351], ["Ga", "2b", 0, 0.5, 0.5], ["Ga", "4i", 0, 0, 0.1712], ["Ga", "4j", 0.5, 0, 0.3291]], "relaxed_in": "r²SCAN", "starting_structure": "a guess, made by putting other elements into a known structure and scaling its cell"}, "ground_state": {"method": "r²SCAN", "program": "our DFT code", "energy_above_hull_meV_per_atom": 110, "magnetic_order": "ferrimagnetic"}, "notes_on_the_results": {"notes": ["The remaining notes are on the crystal's structure and ground state.", "DFT often gives a metal weak moments that the real one lacks, so this one's may not be real."]}, "run_times": {"this_property": ["Our DFT code, r²SCAN single point with Bader charges (11 atoms, 243 k-points, spin-polarised): 39 s on 16 vCPUs (AMD EPYC)."]}}